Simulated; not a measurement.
{"material": "P4/nmm BiOBr(001) on C2/c Y₂MoO₆(100)", "family": "junctions of semiconductors and insulators", "design": {"substrate": "Y2MoO6", "film": "BiOBr", "fit": 1}, "method": "One abrupt interface between two stoichiometric slabs in vacuum, at 0 K, with the film strained to the substrate. Indices are on the axes of each space group's standard setting. Each crystal was relaxed beforehand in r²SCAN+rVV10 in VASP. The learned potential PET-MAD ranked its faces and endings, and with D3 chose the arrangement, and but for magnetic metals and some other magnets set the film's thinning and inner displacements and each slab's far face, which DFT holds as they are. r²SCAN+rVV10 in our DFT code (PAW, 480 eV, dipole correction) relaxed up to 6 Å on each side of the interface, and the same atoms of each slab alone, for up to three pairs of endings. The values are those of the pair with the highest work of separation less the cost of its two cuts, which is the potential's less what the bare slabs gain in DFT. Band edges are those of the unstrained bulk crystals in HSE06, plus any spin–orbit shift, lined up by the atoms' potentials in each slab's middle, and followed to the interface along any field there. The spin–orbit shifts of BiOBr are HSE06's own, on that build. They're how far the whole zone's edges move, against the mean potential, when the coupling is turned on. The spin–orbit shifts of Y₂MoO₆ are from r²SCAN in VASP.", "check_against_measurements": {"summary": "The valence offsets were compared with published measurements on 103 pairs, whatever face was measured, and the conduction offsets on 40, many of them derived from measured gaps. They were 0.91 and 0.93 eV off (root mean square). Half of the valence offsets were within 0.38 eV, but 19 missed by over 1 eV, and the worst by 3.9 eV. Sorted afterwards, those with a face that is said to be made neutral by a partly filled plane, or with a warning of a field, did no better than predicting no change, and those with a gap of over 6 eV were about 1.2 eV off. The work and the dipole are unchecked. About a fifth of the library was added after this comparison: most of its magnets, ordered alloys and semimetals, every crystal of over 24 atoms, and those with Pr, Nd or a noble gas.", "properties": {"valence offset": {"bar": "missed, with a mean error in a change of 0.92 eV, against a bar of 0.35 and 1.76 for predicting no change", "least_change_taken_as_resolved": "0.95 eV"}, "conduction offset": {"bar": "missed, with a mean error in a change of 0.70 eV, against a bar of 0.35 and 1.42 for predicting no change", "least_change_taken_as_resolved": "0.95 eV"}}}, "warnings": ["Only those faces of Y₂MoO₆ that have small cells were tried, so it may have one of lower energy.", "Nothing tests how far the two crystals would react in time, or whether this interface could be grown. Other faces, endings or oxygen contents can give very different values."], "caution": "Some of these results are doubtful; see the notes after them.", "substrate": {"formula": "Y2MoO6", "space_group": "C2/c", "lattice_lengths_A": [16.307, 10.98, 5.335], "face": "(100)", "cells_in_the_ending": 1, "outer_planes_before_relaxing": "O₄, Y₂Mo₂ at 1.1 Å, O₄ at 2.1 Å, O₄ at 2.5 Å", "on_the_relaxed_bare_face": "each element's outermost atom lies at a depth of 0.0 Å for O, 1.1 Å for Mo and 1.3 Å for Y", "hse06_gap_eV": 3.33, "r2scan_rvv10_gap_without_spin_orbit_coupling_eV": 2.3, "spin_orbit_coupling_included": true, "bare_ionisation_energy_eV": 6.96, "bare_electron_affinity_eV": 3.63}, "film": {"formula": "BiOBr", "space_group": "P4/nmm", "lattice_lengths_A": [3.926, 3.926, 8.146], "face": "(001)", "cells_in_the_ending": 1, "outer_planes_before_relaxing": "Br, Bi at 1.5 Å, O₂ at 2.8 Å", "on_the_relaxed_bare_face": "each element's outermost atom lies at a depth of 0.0 Å for Br, 1.6 Å for Bi and 2.9 Å for O", "note": "The lattice lengths are the unstrained crystal's, and the bare levels the strained film's.", "hse06_gap_eV": 2.68, "r2scan_rvv10_gap_without_spin_orbit_coupling_eV": 2.52, "spin_orbit_coupling_included": true, "bare_ionisation_energy_eV": 7.71, "bare_electron_affinity_eV": 5.04}, "fit": "4 cells of BiOBr(001) on 1 of Y₂MoO₆(100), with [110] along [001], in 58.6 Å² and 180 atoms; the film is strained by −1.1% and −3.9% in the plane and +4.0% along its normal", "values": {"valence_offset_eV": -1.18, "conduction_offset_eV": -1.83, "work_of_separation_J_per_m2": 0.36, "shortest_distance_across_A": 2.86, "interface_dipole_eV": -0.42, "alignment": "staggered (type II), with the lower conduction edge in BiOBr and the higher valence edge in Y₂MoO₆"}, "standard_errors": {}, "definitions": {"valence_offset_eV": "The film's valence edge less the substrate's.", "conduction_offset_eV": "The film's conduction edge less the substrate's.", "work_of_separation_J_per_m2": "The energy to part the interface into two relaxed slabs, with the film still strained.", "shortest_distance_across_A": "The shortest distance between an atom of the substrate and one of the film.", "interface_dipole_eV": "How far joining raises the film's levels against the substrate's, from where a common vacuum level puts them."}, "search": ["the learned potential PET-MAD, with D3's dispersion, relaxed 32 placings, and has a work of separation of 0.41 J/m² for this one", "Y₂MoO₆ ends, before relaxing and in one cell of its face, in O₄, Y₂Mo₂ at 1.1 Å, O₄ at 2.1 Å, O₄ at 2.5 Å", "BiOBr ends, before relaxing and in one cell of its face, in Br, Bi at 1.5 Å, O₂ at 2.8 Å"], "other_endings": [], "bonding": "shortest distance across 2.86 Å (Br–O, the film's atom first); contacts within 1.17 times their covalent radii and 0.7 Å of both atoms' shortest: Br–Y 3.4 per nm² at 3.40 Å", "structure": {"cell_A": [[5.335, 0.0, 0.0], [0.0, 10.98, 0.0], [0.0, 0.0, 61.44]], "symbols": "O O O O Y Y Mo Mo O O O O O O O O Y Y Y Y O O O O O O O O Mo Mo Y Y O O O O O O O O Y Y Mo Mo O O O O O O O O Y Y Y Y O O O O O O O O Mo Mo Y Y O O O O O O O O Y Y Mo Mo O O O O O O O O Y Y Y Y O O O O O O O O Mo Mo Y Y O O O O Br Bi O O Bi Br Br Bi O O Bi Br Br Bi O O Bi Br Br Bi O O Bi Br Br Bi O O Bi Br Br Bi O O Bi Br Br Bi O O Bi Br Br Bi O O Bi Br Br Bi O O Bi Br Br Bi O O Bi Br Br Bi O O Bi Br Br Bi O O Bi Br", "substrate_atoms": 108, "positions_from_the_learned_potential_A": [[0.94, 5.98, 6.88], [3.6, 5.01, 6.88], [2.69, 8.1, 6.98], [0.02, 2.88, 6.98], [4.08, 9.48, 8.17], [1.41, 1.5, 8.17], [1.72, 6.98, 7.99], [4.39, 4.0, 7.99], [0.35, 7.93, 8.78], [3.02, 3.05, 8.78], [0.26, 10.81, 8.99], [2.93, 0.17, 8.99], [2.49, 5.89, 9.26], [5.16, 5.09, 9.26], [3.06, 8.44, 9.61], [0.4, 2.54, 9.61], [4.23, 1.21, 10.57], [1.56, 9.77, 10.56], [4.27, 6.88, 10.52], [1.6, 4.1, 10.52], [2.84, 2.59, 11.67], [0.17, 8.39, 11.67], [3.38, 5.15, 11.79], [0.71, 5.83, 11.79], [0.27, 0.19, 11.95], [2.94, 10.79, 11.95], [0.08, 3.07, 12.19], [2.74, 7.91, 12.19], [4.01, 3.94, 12.94], [1.34, 7.04, 12.94], [1.73, 1.27, 13.17], [4.4, 9.71, 13.17], [2.78, 3.24, 14.1], [0.12, 7.74, 14.1], [4.83, 4.93, 14.2], [2.16, 6.05, 14.2], [3.52, 0.56, 14.65], [0.85, 10.42, 14.65], [0.23, 2.25, 14.75], [2.89, 8.73, 14.75], [1.28, 4.22, 15.69], [3.95, 6.76, 15.69], [4.33, 1.55, 15.91], [1.67, 9.43, 15.91], [2.94, 2.42, 16.66], [0.27, 8.56, 16.66], [2.73, 5.29, 16.88], [0.07, 5.69, 16.88], [4.98, 0.34, 17.06], [2.31, 10.64, 17.06], [0.18, 2.9, 17.17], [2.85, 8.08, 17.17], [1.45, 6.67, 18.3], [4.12, 4.31, 18.3], [1.45, 1.48, 18.3], [4.12, 9.5, 18.3], [0.05, 8.08, 19.43], [2.72, 2.9, 19.43], [0.59, 10.64, 19.54], [3.26, 0.34, 19.54], [2.83, 5.69, 19.72], [0.16, 5.29, 19.72], [2.63, 8.56, 19.93], [5.3, 2.42, 19.93], [1.23, 9.43, 20.69], [3.9, 1.55, 20.69], [4.28, 6.76, 20.91], [1.61, 4.22, 20.91], [0.0, 8.73, 21.85], [2.67, 2.25, 21.85], [2.04, 10.42, 21.95], [4.71, 0.56, 21.95], [0.74, 6.05, 22.4], [3.4, 4.93, 22.4], [2.78, 7.74, 22.49], [0.11, 3.24, 22.49], [3.83, 9.71, 23.43], [1.17, 1.27, 23.43], [1.55, 7.04, 23.65], [4.22, 3.94, 23.65], [0.14, 7.89, 24.36], [2.81, 3.08, 24.36], [5.29, 10.78, 24.64], [2.62, 0.2, 24.65], [2.18, 5.84, 24.81], [4.85, 5.14, 24.81], [2.72, 8.39, 24.92], [0.05, 2.59, 24.92], [4.0, 1.2, 26.05], [1.33, 9.78, 26.04], [3.98, 6.9, 26.07], [1.31, 4.07, 26.06], [2.51, 2.54, 27.0], [5.18, 8.44, 27.0], [3.07, 5.09, 27.33], [0.41, 5.88, 27.33], [5.31, 0.15, 27.59], [2.64, 10.82, 27.59], [5.23, 3.01, 27.74], [2.57, 7.96, 27.74], [3.86, 3.94, 28.52], [1.19, 7.03, 28.53], [1.46, 1.45, 28.48], [4.13, 9.52, 28.48], [2.92, 2.83, 29.56], [0.25, 8.14, 29.56], [4.64, 4.89, 29.69], [1.97, 6.08, 29.7], [0.09, 9.6, 54.56], [0.09, 6.85, 52.92], [4.09, 8.22, 51.64], [1.42, 8.23, 51.64], [0.09, 9.6, 50.36], [0.09, 6.85, 48.76], [0.09, 9.6, 46.08], [0.09, 6.85, 44.47], [4.09, 8.22, 43.18], [1.42, 8.23, 43.18], [0.09, 9.6, 41.9], [0.09, 6.85, 40.29], [0.09, 9.6, 37.6], [0.09, 6.87, 36.05], [4.09, 8.26, 34.73], [1.42, 8.26, 34.75], [0.09, 9.56, 33.44], [0.05, 6.79, 32.07], [0.09, 4.11, 54.56], [0.09, 1.36, 52.92], [4.09, 2.73, 51.64], [1.42, 2.74, 51.64], [0.09, 4.11, 50.36], [0.09, 1.36, 48.76], [0.09, 4.11, 46.08], [0.09, 1.36, 44.47], [4.09, 2.73, 43.18], [1.42, 2.74, 43.18], [0.09, 4.11, 41.9], [0.09, 1.36, 40.29], [0.09, 4.11, 37.6], [0.1, 1.35, 36.0], [4.09, 2.7, 34.75], [1.42, 2.7, 34.73], [0.08, 4.15, 33.48], [0.2, 1.34, 31.5], [2.76, 1.36, 54.56], [2.76, 9.6, 52.92], [1.42, 10.97, 51.64], [4.09, 10.97, 51.64], [2.75, 1.37, 50.36], [2.76, 9.6, 48.76], [2.76, 1.36, 46.08], [2.76, 9.6, 44.47], [1.42, 10.97, 43.18], [4.09, 10.97, 43.18], [2.76, 1.36, 41.9], [2.76, 9.6, 40.29], [2.76, 1.36, 37.6], [2.76, 9.61, 36.0], [1.45, 10.98, 34.66], [4.11, 10.96, 34.66], [2.76, 1.4, 33.44], [2.87, 9.61, 31.5], [2.76, 6.85, 54.56], [2.76, 4.11, 52.92], [1.42, 5.48, 51.64], [4.09, 5.48, 51.64], [2.75, 6.86, 50.36], [2.76, 4.11, 48.76], [2.76, 6.85, 46.08], [2.76, 4.11, 44.47], [1.42, 5.48, 43.18], [4.09, 5.48, 43.18], [2.76, 6.85, 41.9], [2.76, 4.11, 40.29], [2.76, 6.85, 37.6], [2.75, 4.09, 36.05], [1.4, 5.47, 34.8], [4.07, 5.49, 34.8], [2.75, 6.81, 33.48], [2.72, 4.17, 32.07]], "relaxed_positions_A": [[0.94, 5.98, 6.88], [3.6, 5.01, 6.88], [2.69, 8.1, 6.98], [0.02, 2.88, 6.98], [4.08, 9.48, 8.17], [1.41, 1.5, 8.17], [1.72, 6.98, 7.99], [4.39, 4.0, 7.99], [0.35, 7.93, 8.78], [3.02, 3.05, 8.78], [0.26, 10.81, 8.99], [2.93, 0.17, 8.99], [2.49, 5.89, 9.26], [5.16, 5.09, 9.26], [3.06, 8.44, 9.61], [0.4, 2.54, 9.61], [4.23, 1.21, 10.57], [1.56, 9.77, 10.56], [4.27, 6.88, 10.52], [1.6, 4.1, 10.52], [2.84, 2.59, 11.67], [0.17, 8.39, 11.67], [3.38, 5.15, 11.79], [0.71, 5.83, 11.79], [0.27, 0.19, 11.95], [2.94, 10.79, 11.95], [0.08, 3.07, 12.19], [2.74, 7.91, 12.19], [4.01, 3.94, 12.94], [1.34, 7.04, 12.94], [1.73, 1.27, 13.17], [4.4, 9.71, 13.17], [2.78, 3.24, 14.1], [0.12, 7.74, 14.1], [4.83, 4.93, 14.2], [2.16, 6.05, 14.2], [3.52, 0.56, 14.65], [0.85, 10.42, 14.65], [0.23, 2.25, 14.75], [2.89, 8.73, 14.75], [1.28, 4.22, 15.69], [3.95, 6.76, 15.69], [4.33, 1.55, 15.91], [1.67, 9.43, 15.91], [2.94, 2.42, 16.66], [0.27, 8.56, 16.66], [2.73, 5.29, 16.88], [0.07, 5.69, 16.88], [4.98, 0.34, 17.06], [2.31, 10.64, 17.06], [0.18, 2.9, 17.17], [2.85, 8.08, 17.17], [1.45, 6.67, 18.3], [4.12, 4.31, 18.3], [1.45, 1.48, 18.3], [4.12, 9.5, 18.3], [0.05, 8.08, 19.43], [2.72, 2.9, 19.43], [0.59, 10.64, 19.54], [3.26, 0.34, 19.54], [2.83, 5.69, 19.72], [0.16, 5.29, 19.72], [2.63, 8.56, 19.93], [5.3, 2.42, 19.93], [1.23, 9.43, 20.69], [3.9, 1.55, 20.69], [4.28, 6.76, 20.91], [1.61, 4.22, 20.91], [0.0, 8.73, 21.85], [2.67, 2.25, 21.85], [2.04, 10.42, 21.95], [4.71, 0.56, 21.95], [0.74, 6.05, 22.4], [3.4, 4.93, 22.4], [2.78, 7.74, 22.49], [0.11, 3.24, 22.49], [3.83, 9.71, 23.43], [1.17, 1.27, 23.43], [1.55, 7.04, 23.65], [4.22, 3.94, 23.65], [0.15, 7.9, 24.37], [2.82, 3.08, 24.37], [5.29, 10.78, 24.65], [2.62, 0.2, 24.65], [2.19, 5.83, 24.81], [4.86, 5.15, 24.81], [2.72, 8.38, 24.92], [0.06, 2.6, 24.92], [4.01, 1.2, 26.03], [1.34, 9.78, 26.03], [3.97, 6.89, 26.07], [1.31, 4.09, 26.06], [2.53, 2.56, 27.01], [5.2, 8.42, 27.01], [3.08, 5.1, 27.34], [0.42, 5.88, 27.34], [5.32, 0.15, 27.57], [2.65, 10.83, 27.57], [5.23, 3.0, 27.73], [2.57, 7.97, 27.74], [3.85, 3.92, 28.52], [1.18, 7.05, 28.52], [1.48, 1.45, 28.46], [4.15, 9.53, 28.46], [2.91, 2.81, 29.56], [0.24, 8.17, 29.57], [4.63, 4.88, 29.7], [1.96, 6.1, 29.7], [0.08, 9.6, 54.6], [0.08, 6.86, 52.96], [4.08, 8.23, 51.68], [1.41, 8.23, 51.68], [0.08, 9.6, 50.4], [0.08, 6.86, 48.8], [0.08, 9.6, 46.12], [0.08, 6.86, 44.51], [4.08, 8.23, 43.22], [1.41, 8.23, 43.22], [0.08, 9.6, 41.94], [0.08, 6.86, 40.33], [0.08, 9.6, 37.64], [0.08, 6.87, 36.05], [4.08, 8.26, 34.75], [1.41, 8.26, 34.77], [0.08, 9.56, 33.47], [0.04, 6.79, 32.06], [0.08, 4.11, 54.6], [0.08, 1.37, 52.96], [4.08, 2.74, 51.68], [1.41, 2.74, 51.68], [0.08, 4.11, 50.4], [0.08, 1.37, 48.8], [0.08, 4.11, 46.12], [0.08, 1.37, 44.51], [4.08, 2.74, 43.22], [1.41, 2.74, 43.22], [0.08, 4.11, 41.94], [0.08, 1.37, 40.33], [0.08, 4.11, 37.64], [0.09, 1.36, 36.02], [4.08, 2.71, 34.77], [1.42, 2.71, 34.75], [0.07, 4.15, 33.48], [0.16, 1.37, 31.59], [2.75, 1.37, 54.6], [2.75, 9.6, 52.96], [1.41, 10.97, 51.68], [4.08, 10.97, 51.68], [2.74, 1.37, 50.4], [2.75, 9.6, 48.8], [2.75, 1.36, 46.12], [2.75, 9.6, 44.51], [1.41, 10.97, 43.22], [4.08, 10.97, 43.22], [2.75, 1.37, 41.94], [2.75, 9.6, 40.33], [2.75, 1.36, 37.64], [2.75, 9.61, 36.02], [1.44, 10.98, 34.7], [4.1, 10.97, 34.7], [2.75, 1.4, 33.47], [2.83, 9.6, 31.59], [2.75, 6.86, 54.6], [2.75, 4.11, 52.96], [1.41, 5.48, 51.68], [4.08, 5.48, 51.68], [2.74, 6.86, 50.4], [2.75, 4.11, 48.8], [2.75, 6.86, 46.12], [2.75, 4.11, 44.51], [1.41, 5.48, 43.22], [4.08, 5.48, 43.22], [2.75, 6.86, 41.94], [2.75, 4.11, 40.33], [2.75, 6.86, 37.64], [2.74, 4.1, 36.05], [1.4, 5.48, 34.8], [4.06, 5.49, 34.8], [2.74, 6.81, 33.48], [2.71, 4.17, 32.06]], "largest_force_eV_per_A": 0.059}, "notes_on_the_results": {"warnings": ["The comparison with measurements had no search of the whole zone, and took every spin–orbit shift from r²SCAN, so it doesn't test how the edges of BiOBr are found here."]}, "run_times": ["structure search with the learned potential PET-MAD and D3 (180 atoms): 514 s on 16 vCPUs (AMD EPYC).", "r²SCAN+rVV10 potentials and edges of a bulk crystal in our DFT code, 2 runs (6 to 36 atoms): 6 to 29 s each on 16 vCPUs (AMD EPYC, Intel Xeon).", "HSE06 band edges of a bulk crystal in our DFT code (36 atoms): 14 s on 60 vCPUs (AMD EPYC).", "HSE06 band edges of a bulk crystal in our DFT code (6 atoms): 8 s on 16 vCPUs (AMD EPYC).", "r²SCAN+rVV10 relaxation of a slab in our DFT code, 3 runs (72 to 180 atoms): 101 to 972 s each on 16 vCPUs (Intel Xeon).", "r²SCAN+rVV10 single point of a slab in our DFT code, 3 runs (72 to 180 atoms): 37 to 190 s each on 16 vCPUs (AMD EPYC).", "HSE06 band edges of Y₂MoO₆, at listed points and over the zone, in our DFT code (36 atoms): 31 s on 16 vCPUs (AMD EPYC).", "HSE06 band edges of BiOBr, at listed points and over the zone, in our DFT code (6 atoms): 13 s on 16 vCPUs (AMD EPYC).", "HSE06 band edges of BiOBr over the zone, without and with spin–orbit coupling, each started from r²SCAN, in our DFT code (6 atoms): 175 s on 16 vCPUs (Intel Xeon)."]}